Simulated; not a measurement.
{"formula": "RbSc(SeO3)(SeO4)", "space_group": "R-3m", "property": "band gap", "method": {"name": "HSE06, without phonons or spin–orbit coupling, but for the values that name the coupling", "program": "dft", "known_error": "In our tests on crystals other than halides to which it gave 4 to 6 eV, HSE06 missed 14 measured band gaps by 0.4 eV on average, nearly always too narrow, and 28 edges of absorption by as much, either way."}, "notes": ["HSE06's band edges were sought on its k-mesh, at points where the ground state's bands lie at or near their edges, and where its own levels pointed to a narrower gap. So a place that symmetry doesn't fix is usually taken from those bands, and is only rough.", "Coordinates of k are in the reciprocal axes of the conventional cell."], "structure": {"cell": {"a": 5.587, "c": 40.783}, "sites": [["Rb", "3a", 0, 0, 0], ["Rb", "3b", 0, 0, 0.5], ["Sc", "6c", 0, 0, 0.0972], ["Se", "6c", 0, 0, 0.228], ["Se", "6c", 0, 0, 0.3833], ["O", "6c", 0, 0, 0.3438], ["O", "18h", 0.156, 0.844, 0.7912], ["O", "18h", 0.1597, 0.8403, 0.6024]], "relaxed_in": "r²SCAN", "starting_structure": "a guess, made by putting other elements into another crystal's structure, and relaxing or resizing it with learned potentials"}, "values": {"band_gap_eV": 5.55, "gap_type": "indirect", "valence_top_at": "near k = (0.27, 0.27, 0)", "conduction_bottom_at": "Γ", "least_direct_gap_eV": 5.75, "least_direct_gap_at": "zone-boundary point k = (0.5, 0, 0.5)", "band_gap_with_spin_orbit_eV": 5.55}, "ground_state": {"method": "r²SCAN", "program": "dft", "energy_above_hull_meV_per_atom": 0, "band_gap_eV": 4.44, "magnetic_order": "none"}, "notes_on_the_results": {"notes": ["Spin–orbit coupling doesn't change the gap in r²SCAN on this structure, and so is taken not to change HSE06's."]}, "run_times": {"this_property": ["HSE06 single point with band energies (22 atoms, 16 k-points, bands at 5 k-points): 42 s on 16 vCPUs (Intel Xeon).", "r²SCAN+SOC single point with band energies (22 atoms, 32 k-points, with a search for the band edges over many further k-points): 25 s on 16 vCPUs (Intel Xeon).", "Together these used 18 vCPU-minutes.", "Of these, the runs added for a study of the band edges with spin–orbit coupling (methods run: r²SCAN+SOC) used 6.7 vCPU-minutes.", "A calculation may also rest on runs that weren't added for it."]}}